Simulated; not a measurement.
{"formula": "FrCdCmTe3", "space_group": "Cmcm", "property": "magnetic ground state among collinear orders", "method": {"name": "r²SCAN+rVV10", "program": "dft", "known_error": "On compounds of Ce, Yb and the actinides in our tests, it told rightly whether a magnet has a net moment or is an antiferromagnet in 29 of 41, and gave moments to 30 of 43 that have no magnetic order."}, "notes": ["The moments are spins alone, and a site's is that within a sphere whose radius is about 0.4 of its atom's shortest bond.", "The values with spin–orbit coupling rest on a further run, with no atom moved and the spins started along c. All the others leave it out.", "Nearly all the compounds of Cm and Fr from which the hull is built are copies of like elements' compounds, so a missing competing phase is likelier than usual.", "The gap in r²SCAN+rVV10 is typically 20 to 30% too narrow, by our tests.", "With spin–orbit coupling a gap in r²SCAN+rVV10 is usually too narrow, so it needn't be nearer the real one than the gap without."], "caution": "Some of these results are doubtful; see the notes after them.", "values": {"magnetic_order": "antiferromagnetic", "kind_of_order_is_decided_in_this_method": true, "net_moment_μB_per_formula_unit": 0.0, "site_moments_μB": {"Cm": [6.84, -6.84]}, "with_spin_orbit": {"sizes_of_spin_moments_μB": {"Cm": 6.68}}, "without_it_on_the_same_k_points": {"sizes_of_spin_moments_μB": {"Cm": 6.84}}, "list_of_orders": [{"order": "the ground state's order (spins opposed in all of the Cm–Cm pairs at 4.55 Å, all at 5.96 Å and half at 8.82 Å)", "energy_meV_per_magnetic_atom": -5.3}, {"order": "spins opposed in all of the Cm–Cm pairs at 4.55 Å, half at 5.96 Å and half at 8.82 Å", "energy_meV_per_magnetic_atom": -4.0}, {"order": "spins opposed in all of the Cm–Cm pairs at 4.55 Å, none at 5.96 Å and half at 8.82 Å", "energy_meV_per_magnetic_atom": -3.6}, {"order": "spins opposed in none of the Cm–Cm pairs at 4.55 Å, all at 5.96 Å and none at 8.82 Å", "energy_meV_per_magnetic_atom": -1.8}, {"order": "parallel spins", "energy_meV_per_magnetic_atom": 0}]}, "structure": {"cell": {"a": 4.553, "b": 17.03, "c": 11.932}, "sites": [["Fr", "4c", 0, 0.2534, 0.25], ["Cd", "4c", 0, 0.5411, 0.25], ["Cm", "4a", 0, 0, 0], ["Te", "4c", 0, 0.9381, 0.25], ["Te", "8f", 0, 0.3759, 0.5478]], "relaxed_in": "r²SCAN+rVV10", "starting_structure": "a guess, made by putting other elements into another crystal's structure, with its cell estimated from like compounds, by learned potentials and a fit to DFT's volumes"}, "ground_state": {"method": "r²SCAN+rVV10", "program": "dft", "energy_above_hull_meV_per_atom": 0}, "notes_on_the_results": {"notes": ["By their coarse meshes of k-points, the list's energies can be several meV off.", "Spins are opposed in all of the Cm–Cm pairs at 4.55 Å and in all at 5.97 Å. The spins form alternating (112) layers, 3.5 Å apart. The pairs that Te bridges at over 140° are Cm–Te–Cm at 5.97 Å (141°), all opposed.", "This is the lowest state found from nine collinear starts. The list's distances and energies, per Cm, are from rougher runs with fewer k-points, on the structure relaxed from parallel spins. With the two compared states relaxed and with the full k-points, this state lies 3.7 meV per Cm below parallel spins. The list leaves out further states, from −1.7 up.", "The ground state's band edges weren't searched for again with spin–orbit coupling, so its gap with that may be too wide."]}}